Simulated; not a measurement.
{"film": "amorphous In–Ga oxide (In:Ga = 2:1)", "defect": "one H in an oxygen vacancy", "series": "Single H atoms in oxygen vacancies in amorphous In–Ga oxide (In:Ga = 2:1), from site to site", "method": "Plane-wave PAW DFT in our DFT code, at the one k-point (¼, ¼, ¼) and at the film's own fixed lattice. r²SCAN found the structures, with the middle of a smooth cutoff at 330 eV in the searches and then at 540 eV. HSE06, DD-PBE0 and HISS are single points at those structures, at 510 eV. DD-PBE0 has 1/ε∞ = 0.259 of exact exchange, by the film's calculated ε∞, and HISS is a double range-separated hybrid. An even number of electrons was relaxed without spin, and then tested for a lower magnetic state in r²SCAN, but in the hybrids only at saddles with a narrow gap. \"HSE06, relaxed\" is no single point, but has each structure converged again in HSE06. At each charge DFT relaxed starting structures about the site, and for a full shell that stayed there a learned potential proposed more. The lowest form at the site was taken, which needn't be the lowest in the cell. Where hops were searched, it then settled, step by step, into any lower minimum that it reaches with its electrons kept, either over less than 0.2 eV or, if that minimum is no hop away, by a way no higher than its lowest hop. Values are for the settled form unless they say otherwise. Only forms with the H on metal were searched, and a hydroxyl beside trapped electrons may lie lower. Further electrons count as the defect's if a metal within 4.2 Å of the H has a good share of them, so their trap may be a new bond beside it. Some starts at −1 moved metals or an O by 1 to 3 Å to make room for one, and how fast such a form arises is unknown. The learned potential followed up only the first round of those starts, and only where that gave a new or lower form. A hop moves an O or H by over 1.5 Å to another site, or changes what an H is bonded to. It keeps any trapped electrons at every minimum and saddle on its way, and in r²SCAN has a barrier back of at least 0.15 eV. Its barrier is r²SCAN's highest saddle over the start, with no zero-point energy or correction for images. Where it has several, those within 0.1 eV of that one were tested too, and some lower ones, as where its prefactor is large. Its rate adds the waiting time over any of them that lengthens the wait by a quarter or more in some method. An untested one may still be the slowest. A rate is along that one way, and counts no time in any minimum but the start. A hop's end may fall further. A single hop may be undone, so these aren't the activation energies of diffusion. Climbing-image nudged elastic bands (NEBs) ran towards the likeliest neighbouring minima. A saddle was sought at each hump, and any that converged was relaxed down both sides, until saddles, or NEBs with no hump, joined the two ends, or a few rounds had run. The lowest hops found are given, with each sort of end in turn. Rates are from harmonic transition-state theory with quantum modes and no thermal expansion, times Skodje and Truhlar's tunnelling factor for a parabolic barrier. A prefactor is one saddle's rate divided by exp(−barrier/kT), so it includes the zero-point energy, which the barrier leaves out. Every method's rate has r²SCAN's prefactor, in which any other mode within 15 cm⁻¹ of zero counts as 15. The modes are the whole cell's, at the lower cutoff. Structures and charges are r²SCAN's. In, Ga and Zn count as bonded to O within 2.65, 2.35 and 2.5 Å, and to H within 2.45, 2.2 and 2.25. A bond to O is broken or made if it passes that by 0.15 Å on both sides. Coordinates are in Å from the O, the vacant site, the H or the middle of two H.", "film's_making": "The film is modelled by 8 cubic, periodic and stoichiometric cells of 180 atoms, with no surface and no hydrogen of their own. A learned potential cooled each from a melt, at 10 K/ps from 1,900 to 700 K, at no pressure. r²SCAN relaxed the cells to zero pressure, though a cube keeps a shear stress of about 1 GPa, and aged them: it put a vacancy (neutral, and +2) or a proton at each O, or a hydride beside each metal atom, relaxed, undid that and relaxed again, and kept any form that was over 0.04 eV lower with no O–O or metal–metal bond. A wider search can still find lower ones. A sputtered or ALD film isn't made so, and its structure may differ.", "known_errors": "At 34 sites r²SCAN's search was repeated with twice the effort and another seed. Of their 50 lowest barriers, 37 stayed within 0.05 eV. The rest moved by a median of 24%, and three several-fold, mostly as the defect began in another form. At the full cutoff and with opposite finite differences, 12 hops' r²SCAN prefactors moved by 0.08 of a decade (root mean square; 20%), but the harmonic approximation itself wasn't tested. Converged again in cells eight times as large, in r²SCAN at the lower cutoff, 61 barriers moved by 0.10 eV (root mean square; 12% of their mean), and most where the defect rearranges the film widely. Nine more had saddles whose filled level lay over r²SCAN's conduction edge or within 0.3 eV of it, and at least four of those ionised. Even with their electrons kept at the defect, the nine fell by 25% on average (17% in HSE06 at those structures), and two by over 75%. At the same structures, 31 r²SCAN barriers differed in VASP by 0.05 eV (root mean square; 6%). Against the RPA at the same structures, 36 barriers of defects with H were on average 12% lower in r²SCAN, and 7 to 8% in HSE06 and DD-PBE0, while HISS's scattered by 12%. For 24 of bare vacancies, the root mean square difference was 5% in HSE06 and DD-PBE0, 10% in r²SCAN and 14% in HISS.", "lab_check": "We found no measured barrier or rate that is known to be this defect's, so these values are unchecked. Models of films' anneals and transistors' drift that were built on like calculations have missed their tests against measurements.", "cell": {"atoms": "In48 Ga24 O108", "side_Å": 13.25, "film's_density_g/cm³": 6.44}, "site": "cell 1, site 125 (InGa2), an O that was chosen at random, apart from its cell's others", "charges": [{"charge": "+1", "start": {"vacant_O_site_in_the_perfect_film,_which_isn't_the_chosen_one": {"its_metals_(and_how_many_O_each_has)": "Ga at 1.89 Å (5 O), Ga at 1.90 Å (4 O), In at 2.18 Å (5 O)", "Bader_charge_e": -1.31, "electron's_potential_energy_over_the_mean_at_O_eV": 0.29}, "hydrogen_is": "H on metal", "hydrogen": [{"nearest_O_Å": 2.475, "its_metals": "Ga at 1.72 Å (4 O), In at 2.01 Å (4 O)", "Bader_charge_e": -0.47}]}, "search": "72 relaxations at neighbouring places, 16 NEBs and 21 saddles", "ionising": "It can give electrons to the conduction band, as it becomes a hydroxyl. In r²SCAN the lowest such way found has its top 0.97 eV over the start. That is only an upper bound, and has no rate, since the band lies well over its true edge at this k-point.", "hops": [{"hop": "H moves among the metals", "saddles_on_the_way": 1, "at_the_highest": "a rearrangement on the way", "H_moves_Å": [1.85], "film's_change": {"furthest_move": "O by 1.07 Å", "move_over_0.5_Å": "2 O and 2 In", "bonds_broken": "2 In–O", "bonds_made": "2 In–O"}, "saddle": {"its_unstable_mode_moves_most": "H", "hydrogen": [{"nearest_O_Å": 2.386, "its_metals": "Ga at 1.64 Å (4 O), Ga at 2.05 Å (4 O)", "Bader_charge_e": -0.46}], "atoms_within_3.5_Å_of_the_moving_H_xyz": "H 0.00 0.00 0.00; Ga 0.70 0.41 -1.42; Ga -1.34 -1.49 -0.42; O -2.19 -0.31 0.89; O 0.07 -1.58 -1.82; O 1.04 2.14 -0.69; O 0.20 -0.92 2.60; Ga -1.29 0.28 2.44; O 1.88 -2.13 0.38; O -0.67 0.94 -2.66; Ga 0.50 -2.40 1.56; In -2.48 1.09 -1.18; In 1.16 2.63 1.35; O -0.98 -2.99 0.59; O -0.23 1.78 2.68; O -2.60 -0.99 -1.72; O 2.34 -0.03 -2.29; O -2.23 2.66 0.15", "imaginary_wavenumber_cm⁻¹": 95}, "end": {"hydrogen_is": "H on metal", "hydrogen": [{"nearest_O_Å": 2.394, "its_metals": "Ga at 1.76 Å (4 O), Ga at 1.80 Å (4 O)", "Bader_charge_e": -0.5}]}, "end_over_the_start_eV": {"r²SCAN": 0.08, "HSE06": 0.0, "DD-PBE0": -0.01, "HISS": -0.05, "HSE06, relaxed": -0.02}, "barrier_eV": {"r²SCAN": 0.26, "HSE06": 0.24, "DD-PBE0": 0.24, "HISS": 0.26, "HSE06, relaxed": 0.24}, "barrier's_range_across_methods": {"eV": 0.03, "percent_of_their_mean": 11}, "zero-point_change_eV": -0.03, "rates": {"100 °C": {"prefactor_THz": 40.0, "log10_of_the_rate_per_second": {"r²SCAN": 10.1, "HSE06": 10.4, "DD-PBE0": 10.3, "HISS": 10.1, "HSE06, relaxed": 10.4}, "range_in_decades": 0.4, "H's_rate_over_D's": 1.0}, "250 °C": {"prefactor_THz": 41.0, "log10_of_the_rate_per_second": {"r²SCAN": 11.1, "HSE06": 11.3, "DD-PBE0": 11.3, "HISS": 11.1, "HSE06, relaxed": 11.3}, "range_in_decades": 0.3, "H's_rate_over_D's": 1.0}, "400 °C": {"prefactor_THz": 41.0, "log10_of_the_rate_per_second": {"r²SCAN": 11.6, "HSE06": 11.8, "DD-PBE0": 11.8, "HISS": 11.7, "HSE06, relaxed": 11.9}, "range_in_decades": 0.2, "H's_rate_over_D's": 1.0}}}, {"hop": "H moves among the metals", "saddles_on_the_way": 1, "H_moves_Å": [2.92], "film's_change": {"furthest_move": "O by 1.53 Å", "move_over_0.5_Å": "2 O and 1 In", "bonds_broken": "1 In–O", "bonds_made": "1 In–O"}, "saddle": {"its_unstable_mode_moves_most": "H", "hydrogen": [{"nearest_O_Å": 2.292, "its_metals": "Ga at 1.66 Å (4 O), In at 2.29 Å (5 O)", "Bader_charge_e": -0.46}], "atoms_within_3.5_Å_of_the_moving_H_xyz": "H 0.00 0.00 0.00; Ga -1.15 -0.70 -0.98; In -0.93 1.16 1.74; O -2.21 0.61 0.04; Ga 1.88 -0.23 -1.32; O 2.21 -0.71 0.44; O 0.57 -1.44 -1.88; O 0.85 2.52 0.82; O 1.61 1.51 -1.80; O 0.77 0.51 2.75; In -0.01 2.70 -1.12; In 2.45 1.10 1.45; O -1.74 -2.52 -0.92; O -2.26 -0.40 -2.44; In 1.80 -2.46 1.49", "imaginary_wavenumber_cm⁻¹": 151}, "end": {"hydrogen_is": "H on metal", "hydrogen": [{"nearest_O_Å": 2.394, "its_metals": "In at 1.80 Å (5 O), Ga at 1.80 Å (4 O)", "Bader_charge_e": -0.46}]}, "end_over_the_start_eV": {"r²SCAN": 0.82, "HSE06": 0.84, "DD-PBE0": 0.85, "HISS": 0.9}, "barrier_eV": {"r²SCAN": 1.31, "HSE06": 1.35, "DD-PBE0": 1.36, "HISS": 1.47, "HSE06, relaxed": 1.34}, "barrier's_range_across_methods": {"eV": 0.16, "percent_of_their_mean": 12}, "zero-point_change_eV": -0.05, "rates": {"100 °C": {"prefactor_THz": 610.0, "log10_of_the_rate_per_second": {"r²SCAN": -2.9, "HSE06": -3.4, "DD-PBE0": -3.5, "HISS": -5.1, "HSE06, relaxed": -3.3}, "range_in_decades": 2.1, "H's_rate_over_D's": 1.2}, "250 °C": {"prefactor_THz": 560.0, "log10_of_the_rate_per_second": {"r²SCAN": 2.1, "HSE06": 1.8, "DD-PBE0": 1.7, "HISS": 0.6, "HSE06, relaxed": 1.9}, "range_in_decades": 1.5, "H's_rate_over_D's": 1.2}, "400 °C": {"prefactor_THz": 550.0, "log10_of_the_rate_per_second": {"r²SCAN": 4.9, "HSE06": 4.6, "DD-PBE0": 4.6, "HISS": 3.7, "HSE06, relaxed": 4.7}, "range_in_decades": 1.2, "H's_rate_over_D's": 1.1}}, "notes": ["At the end, relaxing in HSE06 led to another structure, with a move of 1.2 Å, so that has no value."]}]}], "note_on_the_runs": "A run of rough relaxations has up to four, with the time of all and the steps of the longest.", "run_times": ["rough r²SCAN relaxations of a search, in our DFT code, 18 runs (180 atoms): 429 to 793 s each on 8 vCPUs (AMD EPYC).", "rough r²SCAN bands, with their saddles and descents, in our DFT code, 16 runs (180 atoms): 110 to 2,317 s each on 8 vCPUs (AMD EPYC).", "r²SCAN saddle search and single point, in our DFT code, 3 runs (180 atoms): 211 to 657 s each on 8 vCPUs (AMD EPYC).", "single points in HSE06, DD-PBE0, HISS, with the search for lower states, in our DFT code, 4 runs (180 atoms): 38 to 43 s each on one H200.", "HSE06 saddle search and single point, in our DFT code, 2 runs (180 atoms): 28 to 40 s each on one H200.", "r²SCAN relaxation and single point, in our DFT code, 2 runs (180 atoms): 234 to 240 s each on 8 vCPUs (AMD EPYC).", "HSE06 relaxation and single point, in our DFT code, 2 runs (180 atoms): 22 to 33 s each on one H200.", "the whole cell's rough r²SCAN force constants, by finite differences, in our DFT code, 3 runs (180 atoms): 187 to 211 s each on one H200."]}